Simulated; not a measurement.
{"title": "Ordered monolayers of R–COOH (R = phenyl) on bare Al(111)", "method": "Plane-wave PAW DFT in VASP 6.6.1, at 0 K with no vibrations. rev-vdW-DF2 relaxed the structures, and r²SCAN+rVV10, optB88-vdW and BEEF-vdW are single points on those. The three vdW-DFs use VASP's recommended PAW datasets at 500 eV, and r²SCAN+rVV10 harder ones at 600 eV. The single points have real-space projectors, a dipole correction and on a metal a finer mesh of k-points than the relaxations. Smearing is Gaussian, of 0.15 eV on a metal and otherwise 0.03, and energies are extrapolated to none. At each density, rigid molecules with extended chains were packed from random starts, the learned potential PET-MAD-S with D3 relaxed and varied the best of those, and DFT relaxed the lowest few. The free molecule is the lowest of up to four conformers, with its chain extended.", "known_errors": "This kind of calculation missed our marks against measured monolayers, each of which was compared at its measured density, or else at the one with the lowest energy per molecule. For 33 layers the change of work function was off by 0.5 to 0.6 eV (69 to 87%, by the functional), mostly too negative, which is about as poor as guessing one value. Only 8 of those were measured from a clean face, and there rev-vdW-DF2 was off by 0.4 eV (56%). The tilts of 22 were off by 23° (109%), mostly too large. The thicknesses of 13 were off by 18%, and the densities of 18 by 19%, both mostly too small. The energies are unchecked. A second, harder search of 55 random layers found a packing over 0.1 eV lower for 3 of them, by up to 0.3 eV (16%). It moved their changes of work function, which depend strongly on the packing, by about 0.14 eV (12%) on average, and by up to 1.6 eV. Finer k-points moved 16 layers' energies by at most 0.02 eV (0.3% on average). The layer is a perfect crystal with at most three molecules in its cell, on a flat face. So small a cell can space the heads unevenly, which overstates a layer's crowding. A real layer has disordered chains, domains and pinholes, and may rebuild the face, as thiolates do on Cu, Ag and Au by binding adatoms. The search started from the stated form of the head, with acidic protons free to move, so another form may be lower. No barrier to forming the layer, or to its falling apart, was calculated. The energies leave out the entropy that a gas loses on binding, and any solvent, so they don't by themselves say which density forms. ", "face": {"name": "bare Al(111)", "made": "The slab was cut from the bulk crystal, with 4 atomic layers. The lowest 2 are held at the bulk's places. It keeps the lattice constants of r²SCAN+rVV10, and was relaxed again in each layer's own cell.", "known_error": "This slab is thin: in single points with six more planes, three layers bound 0.05 to 0.14 eV (3 to 4%) more weakly, and their changes of work function were up to 0.1 eV (8%) more negative."}, "molecule": {"formula": "C₇H₆O₂", "smiles": "OC(=O)c1ccccc1", "R": "phenyl"}, "equation": "R–COOH → RCOO* + ½ H₂", "notation": "* marks what is on the face, and a negative energy is downhill from the clean face and the gas. A tilt is from the face's normal, and the thickness runs from the clean face's highest atom to each molecule's highest, both other than H, and is averaged over the cell's molecules. The change of work function is that of the vacuum level over the face, against that under the slab.", "layers": [{"molecules_per_nm²": 4.84, "area_per_molecule_Å²": 20.7, "molecules_in_the_cell": 2, "k_points": "6×8", "energy_of_the_equation_per_molecule_eV": {"rev-vdW-DF2": -2.14, "r²SCAN+rVV10": -2.2, "optB88-vdW": -2.42, "BEEF-vdW": -1.89}, "energy_per_area_in_rev-vdW-DF2_eV_per_nm²": -10.4, "change_of_work_function_eV": {"rev-vdW-DF2": -1.66, "r²SCAN+rVV10": -1.86, "optB88-vdW": -1.61, "BEEF-vdW": -1.64}, "work_function_of_the_clean_slab_eV": {"rev-vdW-DF2": 4.24, "r²SCAN+rVV10": 4.16, "optB88-vdW": 4.21, "BEEF-vdW": 4.28}, "tilt_of_each_tail_degrees": [1, 1], "thickness_Å": 6.9, "each_molecule's_bonds_to_the_face_Å": ["O–Al 1.91, O–Al 1.91", "O–Al 1.91, O–Al 1.91"], "packings_relaxed_with_the_potential": 80, "DFT's_other_packings_above_it_eV_per_molecule": [0.01, 0.02]}, {"molecules_per_nm²": 4.15, "area_per_molecule_Å²": 24.1, "molecules_in_the_cell": 2, "k_points": "4×9", "energy_of_the_equation_per_molecule_eV": {"rev-vdW-DF2": -2.14, "r²SCAN+rVV10": -2.16, "optB88-vdW": -2.4, "BEEF-vdW": -1.96}, "energy_per_area_in_rev-vdW-DF2_eV_per_nm²": -8.9, "change_of_work_function_eV": {"rev-vdW-DF2": -1.55, "r²SCAN+rVV10": -1.74, "optB88-vdW": -1.49, "BEEF-vdW": -1.51}, "work_function_of_the_clean_slab_eV": {"rev-vdW-DF2": 4.23, "r²SCAN+rVV10": 4.15, "optB88-vdW": 4.21, "BEEF-vdW": 4.27}, "tilt_of_each_tail_degrees": [7, 8], "thickness_Å": 6.9, "each_molecule's_bonds_to_the_face_Å": ["O–Al 1.90, O–Al 1.90", "O–Al 1.89, O–Al 1.90"], "packings_relaxed_with_the_potential": 80, "DFT's_other_packings_above_it_eV_per_molecule": [0.01, 0.03]}, {"molecules_per_nm²": 3.63, "area_per_molecule_Å²": 27.6, "molecules_in_the_cell": 1, "k_points": "8×8", "energy_of_the_equation_per_molecule_eV": {"rev-vdW-DF2": -2.08, "r²SCAN+rVV10": -2.11, "optB88-vdW": -2.31, "BEEF-vdW": -1.95}, "energy_per_area_in_rev-vdW-DF2_eV_per_nm²": -7.5, "change_of_work_function_eV": {"rev-vdW-DF2": -1.61, "r²SCAN+rVV10": -1.79, "optB88-vdW": -1.57, "BEEF-vdW": -1.55}, "work_function_of_the_clean_slab_eV": {"rev-vdW-DF2": 4.25, "r²SCAN+rVV10": 4.17, "optB88-vdW": 4.23, "BEEF-vdW": 4.29}, "tilt_of_each_tail_degrees": [4], "thickness_Å": 7.0, "each_molecule's_bonds_to_the_face_Å": ["O–Al 1.90, O–Al 1.90"], "packings_relaxed_with_the_potential": 61, "DFT's_other_packings_above_it_eV_per_molecule": [0.0]}], "between_the_densities": {"molecules_per_nm²_with_the_lowest_energy_per_molecule": {"rev-vdW-DF2": 4.84, "r²SCAN+rVV10": 4.84, "optB88-vdW": 4.84, "BEEF-vdW": 4.15}, "one_density_is_within_0.05_eV_of_the_lowest_in_every_method": true, "energy_of_each_added_molecule_eV": {"from 3.63 to 4.15 per nm²": {"rev-vdW-DF2": -2.6, "r²SCAN+rVV10": -2.5, "optB88-vdW": -3.0, "BEEF-vdW": -2.0}, "from 4.15 to 4.84 per nm²": {"rev-vdW-DF2": -2.2, "r²SCAN+rVV10": -2.4, "optB88-vdW": -2.5, "BEEF-vdW": -1.5}}, "note": "An added molecule's energy is a small difference between two layers, which magnifies their errors several times."}, "structure_of_one_layer": {"molecules_per_nm²": 4.15, "cell_Å": [[-9.871, -2.442, 0.0], [0.0, -4.885, 0.0], [0.0, 0.0, 30.0]], "atoms_Å": ["Al -2.82 -3.26 1.00 held", "Al -1.41 -4.07 3.30 held", "Al 0.02 -0.03 5.57", "Al -8.51 -3.28 8.21", "Al 0.00 -3.26 1.00 held", "Al -8.46 -6.51 3.30 held", "Al -7.08 -2.42 5.62", "Al -5.65 -3.23 7.87", "Al -1.41 -0.81 1.00 held", "Al 0.00 -1.63 3.30 held", "Al -8.42 -4.85 5.66", "Al -7.05 -5.72 8.23", "Al -7.05 -5.70 1.00 held", "Al -5.64 -1.63 3.30 held", "Al -4.22 -2.41 5.62", "Al -2.78 -3.27 8.18", "Al -8.46 -3.26 1.00 held", "Al -7.05 -4.07 3.30 held", "Al -5.65 -4.91 5.62", "Al -4.24 -5.72 8.22", "Al -5.64 -3.26 1.00 held", "Al -4.23 -4.07 3.30 held", "Al -2.88 -4.85 5.67", "Al -1.41 -0.89 7.83", "Al -4.23 -5.70 1.00 held", "Al -2.82 -1.63 3.30 held", "Al -1.44 -2.47 5.57", "Al 0.00 -3.34 7.83", "O -8.51 -3.59 10.09", "C -7.95 -4.57 10.71", "O -7.27 -5.48 10.11", "C -8.12 -4.67 12.17", "C -8.99 -3.79 12.84", "C -9.13 -3.89 14.22", "C -8.41 -4.84 14.94", "C -7.55 -5.72 14.27", "C -7.41 -5.64 12.89", "H -9.54 -3.04 12.27", "H -9.81 -3.21 14.74", "H -8.52 -4.91 16.03", "H -7.00 -6.48 14.83", "H -6.77 -6.33 12.35", "O -2.76 -3.59 10.05", "C -3.32 -4.56 10.68", "O -4.02 -5.47 10.09", "C -3.13 -4.65 12.14", "C -3.83 -5.62 12.87", "C -3.67 -5.69 14.26", "C -2.80 -4.81 14.91", "C -2.08 -3.86 14.17", "C -2.25 -3.77 12.79", "H -4.48 -6.32 12.35", "H -4.21 -6.45 14.83", "H -2.67 -4.87 15.99", "H -1.40 -3.18 14.67", "H -1.71 -3.02 12.21"]}, "run_times": ["rev-vdW-DF2 relaxation of a molecule in VASP, with the learned potential PET-MAD-S choosing the steps (15 atoms): 346 s on 32 vCPUs (AMD EPYC).", "single points of a molecule in VASP, in rev-vdW-DF2, optB88-vdW, BEEF-vdW (15 atoms): 244 s on 32 vCPUs (AMD EPYC).", "single points of a molecule in VASP, in r²SCAN+rVV10 (15 atoms): 182 s on 32 vCPUs (AMD EPYC).", "rev-vdW-DF2 relaxation of a molecule in VASP, with the learned potential PET-MAD-S choosing the steps (2 atoms): 160 s on 8 vCPUs (AMD EPYC).", "single points of a molecule in VASP, in rev-vdW-DF2, optB88-vdW, BEEF-vdW (2 atoms): 206 s on 8 vCPUs (AMD EPYC).", "single points of a molecule in VASP, in r²SCAN+rVV10 (2 atoms): 183 s on 8 vCPUs (AMD EPYC).", "search over packings with the learned potential PET-MAD-S and D3, 2 runs (52 to 56 atoms): 159 to 271 s each on 32 vCPUs (AMD EPYC).", "rev-vdW-DF2 relaxation in VASP, with the learned potential PET-MAD-S choosing the steps, 6 runs (52 to 56 atoms): 295 to 970 s each on 32 vCPUs (AMD EPYC, Intel Xeon).", "rev-vdW-DF2 relaxation in VASP, with the learned potential PET-MAD-S choosing the steps, 11 runs (16 to 30 atoms): 317 to 656 s each on 16 vCPUs (AMD EPYC, Intel Xeon).", "single points in VASP, in rev-vdW-DF2, optB88-vdW, BEEF-vdW, 4 runs (52 to 56 atoms): 889 to 1,660 s each on 32 vCPUs (AMD EPYC, Intel Xeon).", "single points in VASP, in rev-vdW-DF2, optB88-vdW, BEEF-vdW, 8 runs (16 to 30 atoms): 315 to 906 s each on 16 vCPUs (AMD EPYC, Intel Xeon).", "single points in VASP, in r²SCAN+rVV10, 6 runs (16 to 56 atoms): 421 to 2,281 s each on 32 vCPUs (AMD EPYC).", "single points in VASP, in rev-vdW-DF2, with spin, 2 runs (52 to 56 atoms): 344 to 521 s each on 32 vCPUs (AMD EPYC, Intel Xeon).", "search over packings with the learned potential PET-MAD-S and D3 (30 atoms): 127 s on 16 vCPUs (AMD EPYC).", "single points in VASP, in rev-vdW-DF2, with spin (30 atoms): 443 s on 16 vCPUs (AMD EPYC)."]}